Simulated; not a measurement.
{"reaction": "TaHI4 + SiH4 → TaH2I3 + SiH3I", "what": "Exchange of ligands in the gas: I on Ta changes places with H on the Si of SiH4.", "about": "One reaction of two uncharged molecules in the gas. The first is a precursor for atomic layer or chemical vapour deposition, a fragment of one or the product of its earlier exchanges, and the other a co-reactant, etchant, by-product or radical that it may meet. Such reactions run where doses overlap, and are only analogues of those on a surface. The reaction was listed by rule, so the same pair may react faster in another way, and its molecules may never have been made. Each is taken as a monomer, though some, such as BH3 and many of Al's, dimerise. Formulas show which atoms are joined, and no multiple bonds.", "method": {"program": "PySCF 2.15.1, in Gaussian basis sets with density fitting. Elements beyond Kr have scalar-relativistic core potentials, and lighter ones no relativity.", "search": "The learned potential OrbMol-v2 searched each molecule's shapes, conformers and spins. It sought the path from random guesses with the bonds half made, and by drawing the free molecules together, and followed each saddle down on both sides. Isomers of one complex are taken to interconvert freely.", "structures": "The lowest few forms of each molecule and the lowest path's saddles were relaxed in ωB97X-D3(BJ), in def2-TZVP with def2-SVP on C and H. So were that path's intermediates, and the reactants' complex and the deepest one where the potential binds them by over 34 kJ/mol, in one whole spin. That functional also gave the harmonic vibrations (by finite differences), the dipoles, the Mayer bond orders and the Hirshfeld charges, whose free atoms are spherical, spin-restricted Hartree–Fock ones.", "energies": "Single points on those structures in def2-TZVPD, with no counterpoise correction. ωB97M-V is the main method, and each molecule has the spin that is lowest in it. Open shells are unrestricted, and so is a singlet saddle, pair's complex or molecule with a partly filled d shell, where ωB97X-D3(BJ) finds that lower. Those states were tested for stability only in that functional, from which the others start. The d⁰ molecules of Cr, Ru and Os were tested too, unless a doubt says otherwise, but are taken as open shells only where all four functionals prefer that by 8 kJ/mol or more, since exact exchange favours it. Other singlet molecules are restricted and untested. r²SCAN has no exact exchange, and usually puts barriers too low. Spin–orbit coupling is left out, but for the levels of free O, OH and halogen atoms, which are from separate first-order PBE0 runs in our DFT code.", "CCSD(T)": "On restricted Hartree–Fock orbitals with a frozen core, in def2-TZVPP, plus MP2's change on going to def2-QZVPP. It isn't extrapolated to a complete basis. Transition metals' outer s and p shells, and the d shells of Ga to Br and In to I, are correlated in these valence bases with no counterpoise correction, which overbinds their saddles and complexes (by up to 26 kJ/mol, or 39%, in a few tests in MP2).", "thermal_terms": "Ideal gases at 1 bar, of rigid rotors with unscaled harmonic vibrations, each in one conformer. The entropy of modes under about 100 cm⁻¹ is damped by Grimme's formula. All the methods share these terms.", "rates": "Transition-state theory from the free reactants over each saddle, with Eckart's tunnelling. That is in series with their meeting, as hard spheres 5 Å across, and with the products' parting, by detailed balance with such a meeting (or for a single product, with its falling apart at kT/h). They're forward rates, in the limit of high pressure, with any complex in a steady state. An error of 10 kJ/mol changes one eightfold at 300 °C. The shared entropies' error can be tenfold too, and isn't in the spread."}, "known_errors": ["Against measurements on small molecules, ωB97M-V missed three of our five marks. Its reaction enthalpies are off by 7 kJ/mol on average (8%) in 27 cases with no transition metal, which passed, and by 20 (24%) in 14 with one, which missed. Its 16 rates of abstraction are off threefold on average, which passed. Its 12 other rates are off twentyfold, and their changes between like cases by 106%, which missed. The worst are its only two of transition metals: Ti(NMe2)4 with NH3 is ten million times too slow, for no known reason, and Fe(CO)4 with H2, which changes spin, 20,000 times too fast. Its 20 activation energies are off by 7 kJ/mol (42%), which missed. In that order CCSD(T), which lacks that Ti case, is off by 6%, 16%, elevenfold, eightfold and 21%. Four more cases have no calculated rate. Nearly all the rates are of silanes and germanes, and none is of Mo, W, Ru, Rh or Ir, nor of an exchange between centres, a silylation, an addition to an oxo or a transfer of O.", "In 47 random cases with a rate, most of them small, a separate search from other random starts gave one over ten times higher in 1 (2%), by 300,000 times, and over ten times lower in 2.", "DFT refines only the potential's lowest saddle for a stage, unless that fails. "], "molecules": {"TaHI4": {"spin": "singlet", "reacting_bonds": ["Ta–I 2.59 Å, order 1.26"], "charges_e": ["Ta +0.34"], "dipole_D": 0.78, "symmetry_number": 2}, "SiH4": {"spin": "singlet", "reacting_bonds": ["Si–H 1.48 Å, order 0.96"], "charges_e": ["Si +0.29"], "dipole_D": 0.0, "symmetry_number": 12}, "TaH2I3": {"spin": "singlet", "reacting_bonds": ["Ta–H 1.74 Å, order 0.97"], "charges_e": ["Ta +0.38"], "dipole_D": 0.77, "symmetry_number": 2}, "SiH3I": {"spin": "singlet", "reacting_bonds": ["Si–I 2.42 Å, order 1.14"], "charges_e": ["Si +0.28"], "dipole_D": 1.18, "symmetry_number": 3}}, "reaction_enthalpy_at_298_K_kJ_mol": {"ωB97M-V": 52.2, "PW6B95-D3(BJ)": 65.2, "PBE0-D3(BJ)": 59.5, "r²SCAN-D4": 59.3, "CCSD(T)": 64.6, "range": "13.0 kJ/mol, 22% of their mean size", "signs": "agree"}, "of_which_zero_point_kJ_mol": 1.9, "reaction_entropy_at_298_K_J_mol_K": 24.9, "ωB97M-V_reaction_free_energy_at_1_bar_kJ_mol": {"100 °C": 42.4, "200 °C": 39.1, "300 °C": 35.7, "400 °C": 32.1}, "paths": [{"whole_spin": "singlet", "tries": 192, "path": "The lowest found. A lower one may exist.", "stages": [{"saddle_between": "the reactants' complex and the products' complex, by descents in DFT", "imaginary_mode_cm-1": "245i", "enthalpy_over_the_free_reactants_at_298_K_kJ_mol": {"ωB97M-V": 77.6, "PW6B95-D3(BJ)": 71.1, "PBE0-D3(BJ)": 68.7, "r²SCAN-D4": 83.1, "CCSD(T)": 76.1, "range": "14.4 kJ/mol, 19% of their mean size", "signs": "agree"}, "of_which_zero_point_kJ_mol": 6.1, "entropy_at_298_K_J_mol_K": -147.4, "parting": ["Ta–I 2.80 Å, order 0.69", "Si–H 1.72 Å, order 0.36"], "forming": ["Ta–H 1.81 Å, order 0.52", "Si–I 2.66 Å, order 0.70"], "other_bonds_between_the_two": ["Ta–Si 3.26 Å, order 0.21"], "charge_on_the_first_reactants_atoms_e": 0.05, "structure_Å": "Ta 0.00 0.00 0.00; H -0.67 0.40 1.55; I -0.63 -0.43 -2.53; I -1.60 -2.17 0.76; I 0.72 2.48 -0.04; I 2.09 -1.30 0.87; Si -3.25 -0.22 0.01; H -4.27 -1.28 -0.20; H -3.56 0.47 1.29; H -3.42 0.63 -1.20; H -1.72 0.57 0.03"}], "lowest_complexes_found": [{"what": "the products' complex", "enthalpy_over_the_free_reactants_at_298_K_kJ_mol": {"ωB97M-V": 27.7, "PW6B95-D3(BJ)": 35.4, "PBE0-D3(BJ)": 33.3, "r²SCAN-D4": 50.2, "range": "22.5 kJ/mol, 61% of their mean size", "signs": "agree"}, "entropy_at_298_K_J_mol_K": -132.5, "parting": ["Ta–I 2.92 Å, order 0.48", "Si–H 2.63 Å, order 0.03"], "forming": ["Ta–H 1.74 Å, order 0.91", "Si–I 2.45 Å, order 1.02"], "charge_on_the_first_reactants_atoms_e": -0.02}]}], "rates": {"°C": [100, 200, 300, 400], "log10_rate_constant_cm3_per_molecule_and_s": {"ωB97M-V": [-25.0, -22.6, -20.9, -19.8], "PW6B95-D3(BJ)": [-24.1, -21.8, -20.3, -19.3], "PBE0-D3(BJ)": [-23.8, -21.6, -20.1, -19.1], "r²SCAN-D4": [-25.8, -23.2, -21.4, -20.2], "CCSD(T)": [-24.8, -22.4, -20.8, -19.7], "range": [2.0, 1.6, 1.3, 1.1]}, "ωB97M-V_log10_chance_per_collision": [-15.6, -13.2, -11.6, -10.5], "ωB97M-V_limited_at_300_°C_by": "a saddle", "ωB97M-V_tunnelling_factor_at_the_highest_saddle": [1.0, 1.0, 1.0, 1.0]}, "run_times": ["search over shapes, conformers and spins, with the learned potential OrbMol-v2, 4 runs (5 to 6 atoms): 13 to 24 s each on 4 vCPUs (AMD EPYC, Intel Xeon).", "ωB97X-D3(BJ) relaxations and vibrations, and single points in four functionals, in PySCF, 3 runs (6 atoms): 465 to 664 s each on 8 vCPUs (AMD EPYC, Intel Xeon).", "ωB97X-D3(BJ) relaxations and vibrations, and single points in four functionals, in PySCF, 2 runs (5 atoms): 24 to 50 s each on 4 vCPUs (AMD EPYC).", "search for a reaction's path, with the learned potential OrbMol-v2, 2 runs (11 atoms): 189 to 364 s each on 16 vCPUs (AMD EPYC).", "ωB97X-D3(BJ) saddle search and vibrations, and single points in four functionals, in PySCF (11 atoms): 3,691 s on 16 vCPUs (AMD EPYC).", "ωB97X-D3(BJ) relaxation of a complex, its vibrations, and single points in four functionals, in PySCF (11 atoms): 1,466 s on 16 vCPUs (AMD EPYC).", "CCSD(T) in a triple-zeta basis, and MP2 in that and a quadruple-zeta one, in PySCF (11 atoms): 5,485 s on 32 vCPUs (AMD EPYC).", "CCSD(T) in a triple-zeta basis, and MP2 in that and a quadruple-zeta one, in PySCF, 2 runs (6 atoms): 764 to 2,129 s each on 16 vCPUs (AMD EPYC, Intel Xeon).", "CCSD(T) in a triple-zeta basis, and MP2 in that and a quadruple-zeta one, in PySCF, 2 runs (5 atoms): 38 to 39 s each on 4 vCPUs (AMD EPYC).", "search for forms with the ligands in other places, with the learned potential OrbMol-v2 (6 atoms): 19 s on 4 vCPUs (Intel Xeon)."]}